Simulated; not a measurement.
{"formula": "ScB12C2", "space_group": "Imma", "property": "plasma frequency and Fermi velocity", "method": {"name": "r²SCAN", "program": "The DFT code and BoltzTraP2 26.3.1", "known_error": "In our tests on 28 metals, its plasma frequencies missed the measured ones by 13% in the median and were mostly too high, most of all in the magnets Fe and FeSn, at 1.7 and 2.6 times the measured."}, "notes": ["BoltzTraP2 interpolated the bands from 96 irreducible k-points. The sums over the Fermi surface are at 300 K, without spin–orbit coupling. The plasma frequency is Drude's, unscreened. All electrons are taken to have one mean free path λ, which isn't calculated. Correlations that make electrons heavier are left out.", "These are the figures of the magnetic order that is given, and can change much with that order."], "caution": "The crystal's structure or ground state is in some doubt; see the notes after the results.", "values": {"plasma_frequency_eV": 1.68, "rms_fermi_velocity_1e5_m_per_s": 3.57, "resistivity_times_mean_free_path_1e-16_ohm_m2": 65.2, "lowest_plasma_frequency_eV": 1.52, "highest_plasma_frequency_eV": 1.9, "resistivity_times_mean_free_path_along_best_axis_1e-16_ohm_m2": 55.7, "resistivity_times_mean_free_path_along_worst_axis_1e-16_ohm_m2": 75.3}, "structure": {"cell": {"a": 5.579, "b": 9.894, "c": 7.922}, "sites": [["Sc", "4e", 0, 0.25, 0.1494], ["B", "8h", 0, 0.0966, 0.6787], ["B", "8h", 0, 0.1672, 0.4732], ["B", "16j", 0.1632, 0.0608, 0.3396], ["B", "16j", 0.2388, 0.0858, 0.948], ["C", "8h", 0, 0.1632, 0.869]], "relaxed_in": "r²SCAN", "starting_structure": "a guess, made by putting other elements into another crystal's structure, and relaxing or resizing it with learned potentials"}, "ground_state": {"method": "r²SCAN", "program": "dft", "energy_above_hull_meV_per_atom": 5, "magnetic_order": "antiferromagnetic"}, "notes_on_the_results": {"notes": ["The plasma frequency is 1.90 eV along a, 1.61 along c and 1.52 along b, with a root mean square of 1.68. On their own k-mesh, these sums have 0.062 states per eV and atom at the Fermi level.", "The resistivity times λ is 55.7 × 10⁻¹⁶ Ω m² along a, 67.8 along c and 75.3 along b, with a harmonic mean of 65.2.", "The remaining notes are on the crystal's structure and ground state.", "DFT often gives a metal weak moments that the real one lacks, so this one's may not be real.", "The ground state's Fermi level lies about 1.5 eV above a gap of about 0.8 eV, with 4 electrons between them for every 60 atoms."]}, "run_times": {"this_property": ["r²SCAN single point with band energies, 3 runs (60 atoms, 250 k-points, spin-polarised): from 45 s (bands at 40 k-points) to 2.4 min (bands at 320 k-points) on 16 vCPUs (AMD EPYC), summing to 4.3 min.", "BoltzTraP2, band interpolation and Boltzmann transport, 2 runs (60 atoms, 8 bands): 2 s (40 irreducible k-points) and 2 s (96 irreducible k-points) on 4 vCPUs (AMD EPYC).", "Together these used 69 vCPU-minutes."]}}